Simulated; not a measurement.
{"formula": "Fr2NaAlH6", "space_group": "Fm-3m", "property": "Bader charges", "method": {"name": "r²SCAN, with Bader's analysis of the density", "program": "our DFT code", "known_error": "In our tests on over 100 crystals, our DFT code's and VASP's mean charges of an element differed by 0.01 e in the median, and by about 0.3 e at most, in perchlorates, where our DFT code's match a calculation with all the electrons."}, "notes": ["A Bader charge is not an oxidation state: in a salt it's usually smaller, and in an alloy it also counts how the atoms share the space.", "Our own script averages the atoms' charges, and gives any maximum of the density on a bond between two like atoms of a non-metal or metalloid to those atoms.", "The values leave out spin–orbit coupling.", "The remaining notes are on the crystal's structure and ground state.", "Nearly all the compounds of Fr from which the hull is built are copies of like elements' compounds, so a missing competing phase is likelier than usual.", "The gap in r²SCAN is typically 20 to 30% too narrow, by our tests."], "values": {"mean_charges_e": {"Fr": 0.76, "Na": 0.86, "Al": 2.31, "H": -0.78}, "mean_basin_volumes_Å3": {"Fr": 37.5, "Na": 11.0, "Al": 5.0, "H": 12.8}}, "structure": {"cell": {"a": 8.753}, "sites": [["Fr", "8c", 0.25, 0.25, 0.25], ["Na", "4a", 0, 0, 0], ["Al", "4b", 0.5, 0.5, 0.5], ["H", "24e", 0.2948, 0, 0]], "relaxed_in": "r²SCAN", "starting_structure": "a guess, made by putting other elements into another crystal's structure, with its cell estimated from like compounds, by learned potentials and a fit to DFT's volumes"}, "ground_state": {"method": "r²SCAN", "program": "our DFT code", "energy_above_hull_meV_per_atom": 9, "magnetic_order": "none"}, "run_times": {"this_property": ["Our DFT code, r²SCAN single point with Bader charges (10 atoms, 6×6×6 k-mesh): 14 s on 4 vCPUs (Intel Xeon)."]}}